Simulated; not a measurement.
{"reaction": "WOCl3F + HF → WOCl2F2 + HCl", "what": "Protolysis in the gas: the F of HF takes the place of Cl on W, and that leaves with its H.", "about": "One reaction of two uncharged molecules in the gas. The first is a precursor for atomic layer or chemical vapour deposition, a fragment of one or the product of its earlier exchanges, and the other a co-reactant, etchant, by-product or radical that it may meet. Such reactions run where doses overlap, and are only analogues of those on a surface. The reaction was listed by rule, so the same pair may react faster in another way, and its molecules may never have been made. Each is taken as a monomer, though some, such as BH3 and many of Al's, dimerise. Formulas show which atoms are joined, and no multiple bonds.", "method": {"program": "PySCF 2.15.1, in Gaussian basis sets with density fitting. Elements beyond Kr have scalar-relativistic core potentials, and lighter ones no relativity.", "search": "The learned potential OrbMol-v2 searched each molecule's shapes, conformers and spins. It sought the path from random guesses with the bonds half made, and by drawing the free molecules together, and followed each saddle down on both sides. Isomers of one complex are taken to interconvert freely.", "structures": "The lowest few forms of each molecule and the lowest path's saddles were relaxed in ωB97X-D3(BJ), in def2-TZVP with def2-SVP on C and H. So were that path's intermediates, and the reactants' complex and the deepest one where the potential binds them by over 34 kJ/mol, in one whole spin. That functional also gave the harmonic vibrations (by finite differences), the dipoles, the Mayer bond orders and the Hirshfeld charges, whose free atoms are spherical, spin-restricted Hartree–Fock ones.", "energies": "Single points on those structures in def2-TZVPD, with no counterpoise correction. ωB97M-V is the main method, and each molecule has the spin that is lowest in it. Open shells are unrestricted, and so is a singlet saddle, pair's complex or molecule with a partly filled d shell, where ωB97X-D3(BJ) finds that lower. Those states were tested for stability only in that functional, from which the others start. The d⁰ molecules of Cr, Ru and Os were tested too, unless a doubt says otherwise, but are taken as open shells only where all four functionals prefer that by 8 kJ/mol or more, since exact exchange favours it. Other singlet molecules are restricted and untested. r²SCAN has no exact exchange, and usually puts barriers too low. Spin–orbit coupling is left out, but for the levels of free O, OH and halogen atoms, which are from separate first-order PBE0 runs in our DFT code.", "CCSD(T)": "On restricted Hartree–Fock orbitals with a frozen core, in def2-TZVPP, plus MP2's change on going to def2-QZVPP. It isn't extrapolated to a complete basis. Transition metals' outer s and p shells, and the d shells of Ga to Br and In to I, are correlated in these valence bases with no counterpoise correction, which overbinds their saddles and complexes (by up to 26 kJ/mol, or 39%, in a few tests in MP2).", "thermal_terms": "Ideal gases at 1 bar, of rigid rotors with unscaled harmonic vibrations, each in one conformer. The entropy of modes under about 100 cm⁻¹ is damped by Grimme's formula. All the methods share these terms.", "rates": "Transition-state theory from the free reactants over each saddle, with Eckart's tunnelling. That is in series with their meeting, as hard spheres 5 Å across, and with the products' parting, by detailed balance with such a meeting (or for a single product, with its falling apart at kT/h). They're forward rates, in the limit of high pressure, with any complex in a steady state. An error of 10 kJ/mol changes one eightfold at 300 °C. The shared entropies' error can be tenfold too, and isn't in the spread."}, "known_errors": ["Against measurements on small molecules, ωB97M-V missed three of our five marks. Its reaction enthalpies are off by 7 kJ/mol on average (8%) in 27 cases with no transition metal, which passed, and by 20 (24%) in 14 with one, which missed. Its 16 rates of abstraction are off threefold on average, which passed. Its 12 other rates are off twentyfold, and their changes between like cases by 106%, which missed. The worst are its only two of transition metals: Ti(NMe2)4 with NH3 is ten million times too slow, for no known reason, and Fe(CO)4 with H2, which changes spin, 20,000 times too fast. Its 20 activation energies are off by 7 kJ/mol (42%), which missed. In that order CCSD(T), which lacks that Ti case, is off by 6%, 16%, elevenfold, eightfold and 21%. Four more cases have no calculated rate. Nearly all the rates are of silanes and germanes, and none is of Mo, W, Ru, Rh or Ir, nor of an exchange between centres, a silylation, an addition to an oxo or a transfer of O.", "In 47 random cases with a rate, most of them small, a separate search from other random starts gave one over ten times higher in 1 (2%), by 300,000 times, and over ten times lower in 2.", "DFT refines only the potential's lowest saddle for a stage, unless that fails. "], "molecules": {"WOCl3F": {"spin": "singlet", "reacting_bonds": ["W–Cl 2.28 Å, order 1.10"], "charges_e": ["W +0.76"], "dipole_D": 0.6, "symmetry_number": 1}, "HF": {"spin": "singlet", "reacting_bonds": ["H–F 0.93 Å, order 0.97"], "dipole_D": 1.9, "symmetry_number": 1}, "WOCl2F2": {"spin": "singlet", "reacting_bonds": ["W–F 1.85 Å, order 1.02"], "charges_e": ["W +0.83"], "dipole_D": 0.45, "symmetry_number": 2}, "HCl": {"spin": "singlet", "reacting_bonds": ["H–Cl 1.28 Å, order 0.99"], "dipole_D": 1.26, "symmetry_number": 1}}, "reaction_enthalpy_at_298_K_kJ_mol": {"ωB97M-V": -31.1, "PW6B95-D3(BJ)": -23.0, "PBE0-D3(BJ)": -20.4, "r²SCAN-D4": -31.3, "CCSD(T)": -22.3, "range": "10.9 kJ/mol, 43% of their mean size", "signs": "agree"}, "of_which_zero_point_kJ_mol": -3.9, "reaction_entropy_at_298_K_J_mol_K": -3.5, "ωB97M-V_reaction_free_energy_at_1_bar_kJ_mol": {"100 °C": -29.9, "200 °C": -29.5, "300 °C": -29.2, "400 °C": -28.8}, "paths": [{"whole_spin": "singlet", "tries": 192, "path": "The lowest found. A lower one may exist.", "stages": [{"saddle_between": "the reactants' complex and the products' complex, by descents in DFT", "imaginary_mode_cm-1": "380i", "enthalpy_over_the_free_reactants_at_298_K_kJ_mol": {"ωB97M-V": 16.4, "PW6B95-D3(BJ)": 23.0, "PBE0-D3(BJ)": 19.8, "r²SCAN-D4": 6.0, "CCSD(T)": 21.4, "range": "17.0 kJ/mol, 98% of their mean size", "signs": "agree"}, "of_which_zero_point_kJ_mol": -1.2, "entropy_at_298_K_J_mol_K": -148.5, "parting": ["W–Cl 2.62 Å, order 0.53", "H–F 1.12 Å, order 0.50"], "forming": ["W–F 2.12 Å, order 0.45", "H–Cl 1.60 Å, order 0.45"], "charge_on_the_first_reactants_atoms_e": -0.01, "structure_Å": "W 0.00 0.00 0.00; Cl -1.01 0.12 -1.98; Cl -1.10 1.75 0.93; Cl -1.85 -1.39 1.23; F 0.61 -1.73 -0.26; O 1.45 0.78 -0.25; F 0.48 -0.52 2.00; H -0.51 -1.04 2.04"}], "lowest_complexes_found": [{"what": "the reactants' complex", "enthalpy_over_the_free_reactants_at_298_K_kJ_mol": {"ωB97M-V": -32.4, "PW6B95-D3(BJ)": -28.5, "PBE0-D3(BJ)": -26.0, "r²SCAN-D4": -32.9, "range": "6.9 kJ/mol, 23% of their mean size", "signs": "agree"}, "entropy_at_298_K_J_mol_K": -121.0, "parting": ["W–Cl 2.33 Å, order 0.98", "H–F 0.94 Å, order 0.91"], "forming": ["W–F 2.55 Å, order 0.17", "H–Cl 2.50 Å, order 0.03"], "charge_on_the_first_reactants_atoms_e": -0.11}]}], "rates": {"°C": [100, 200, 300, 400], "log10_rate_constant_cm3_per_molecule_and_s": {"ωB97M-V": [-16.4, -15.8, -15.3, -15.0], "PW6B95-D3(BJ)": [-17.3, -16.5, -15.9, -15.5], "PBE0-D3(BJ)": [-16.9, -16.1, -15.6, -15.2], "r²SCAN-D4": [-15.0, -14.6, -14.4, -14.2], "CCSD(T)": [-17.1, -16.3, -15.8, -15.4], "range": [2.3, 1.9, 1.5, 1.3]}, "ωB97M-V_log10_chance_per_collision": [-7.1, -6.5, -6.1, -5.8], "ωB97M-V_limited_at_300_°C_by": "a saddle", "ωB97M-V_tunnelling_factor_at_the_highest_saddle": [1.1, 1.1, 1.0, 1.0]}, "run_times": ["search over shapes, conformers and spins, with the learned potential OrbMol-v2, 4 runs (2 to 6 atoms): 10 to 27 s each on 4 vCPUs (AMD EPYC, Intel Xeon).", "ωB97X-D3(BJ) relaxations and vibrations, and single points in four functionals, in PySCF, 2 runs (6 atoms): 594 to 693 s each on 8 vCPUs (AMD EPYC).", "ωB97X-D3(BJ) relaxations and vibrations, and single points in four functionals, in PySCF, 2 runs (2 atoms): 8 to 10 s each on 4 vCPUs (AMD EPYC).", "search for a reaction's path, with the learned potential OrbMol-v2, 2 runs (8 atoms): 128 to 324 s each on 16 vCPUs (AMD EPYC).", "ωB97X-D3(BJ) saddle search and vibrations, and single points in four functionals, in PySCF (8 atoms): 1,916 s on 8 vCPUs (AMD EPYC).", "ωB97X-D3(BJ) relaxation of a complex, its vibrations, and single points in four functionals, in PySCF (8 atoms): 972 s on 8 vCPUs (Intel Xeon).", "CCSD(T) in a triple-zeta basis, and MP2 in that and a quadruple-zeta one, in PySCF (8 atoms): 1,417 s on 16 vCPUs (AMD EPYC).", "CCSD(T) in a triple-zeta basis, and MP2 in that and a quadruple-zeta one, in PySCF, 2 runs (6 atoms): 718 to 727 s each on 8 vCPUs (AMD EPYC, Intel Xeon).", "CCSD(T) in a triple-zeta basis, and MP2 in that and a quadruple-zeta one, in PySCF, 2 runs (2 atoms): 4 s each on 4 vCPUs (AMD EPYC)."]}